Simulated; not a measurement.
{"formula": "Ba3YTc2O9", "space_group": "P6_3/mmc", "property": "plasma frequency and Fermi velocity", "method": {"name": "r²SCAN", "program": "The DFT code and BoltzTraP2 26.3.1", "known_error": "In our tests on 28 metals, its plasma frequencies missed the measured ones by 13% in the median and were mostly too high, most of all in the magnets Fe and FeSn, at 1.7 and 2.6 times the measured."}, "notes": ["BoltzTraP2 interpolated the bands from 183 irreducible k-points. The sums over the Fermi surface are at 300 K, without spin–orbit coupling. The plasma frequency is Drude's, unscreened. All electrons are taken to have one mean free path λ, which isn't calculated. Correlations that make electrons heavier are left out.", "These are the figures of the magnetic order that is given, and can change much with that order.", "The remaining notes are on the crystal's structure and ground state.", "Without a U, r²SCAN can turn an insulating oxide or halide with moments into a metal.", "r²SCAN can give a metal moments that are too large, or that the real one lacks, and can choose the wrong order."], "caution": "Some of these results are doubtful; see the notes after them.", "values": {"plasma_frequency_eV": 0.48, "rms_fermi_velocity_1e5_m_per_s": 0.61, "resistivity_times_mean_free_path_1e-16_ohm_m2": 151, "lowest_plasma_frequency_eV": 0.09, "highest_plasma_frequency_eV": 0.59, "resistivity_times_mean_free_path_along_best_axis_1e-16_ohm_m2": 104, "resistivity_times_mean_free_path_along_worst_axis_1e-16_ohm_m2": null}, "structure": {"cell": {"a": 5.927, "c": 14.401}, "sites": [["Ba", "2b", 0, 0, 0.25], ["Ba", "4f", "1/3", "2/3", 0.0987], ["Y", "2a", 0, 0, 0], ["Tc", "4f", "1/3", "2/3", 0.6639], ["O", "6h", 0.5082, 0.0164, 0.25], ["O", "12k", 0.1759, 0.3518, 0.5895]], "relaxed_in": "r²SCAN", "starting_structure": "a guess, made by putting other elements into another crystal's structure, and relaxing or resizing it with learned potentials"}, "ground_state": {"method": "r²SCAN", "program": "dft", "energy_above_hull_meV_per_atom": 7, "magnetic_order": "antiferromagnetic"}, "notes_on_the_results": {"notes": ["The plasma frequency is 0.59 eV in the ab plane and 0.09 along c, with a root mean square of 0.48. On their own k-mesh, these sums have 0.35 states per eV and atom at the Fermi level.", "The resistivity times λ is 104 × 10⁻¹⁶ Ω m² in the ab plane and 1700 along c, with a harmonic mean of 151. A product of over 999 isn't given as a value, since it is only rough, and the k-mesh's noise can make it far too low.", "A plasma frequency under 0.2 eV may be mostly the k-mesh's noise.", "The remaining notes are on the crystal's structure and ground state.", "The Tc ions lie on a symmetry axis and, by a rough count from the net moment, may have their d level partly filled. Uniform strains that split it led to no clearly lower state, but no run started from a Jahn–Teller distortion that alternates from ion to ion. So r²SCAN could have missed a gap that needs such a distortion, or an order of the orbitals or charges.", "The ground state's Fermi level lies about 0.2 eV below a gap of about 1.0 eV, with 2 holes between them for every 30 atoms."]}, "run_times": {"this_property": ["r²SCAN single point with band energies, 5 runs (30 atoms, 400 k-points, spin-polarised): from 56 s (bands at 35 k-points) to 7.6 min (bands at 320 k-points) on 16 vCPUs (Intel Xeon), summing to 21 min.", "BoltzTraP2, band interpolation and Boltzmann transport, 3 runs (30 atoms, 8 bands): from 2 s (35 irreducible k-points) to 3 s (183 irreducible k-points) on 4 vCPUs (AMD EPYC), summing to 7 s.", "Together these used 5.6 vCPU-hours."]}}